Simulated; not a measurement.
{"property": "how strain changes a point defect's energies", "host": "wurtzite ZnO", "formula": "ZnO", "defect": "Pb on a site of Zn", "symbol": "Pb_Zn", "method": "Plane-wave PAW DFT, in a supercell of 300 sites with one k-point at Γ, Gaussian smearing of 0.01 eV and no symmetry, at 0 K and without vibrations, dispersion or spin–orbit coupling. Each charge starts from its own lowest site, structure and spin, which a search of many sites, rebonded shapes and random moves had found in r²SCAN and HSE06, without strain. HSE06 relaxed the atoms to 0.005 eV/Å without strain, and to 0.01 at each strain of the series. DD-r²SCAN and r²SCAN each moved the atoms again, without strain. Each method has its own lattice and elastic constants, and its cutoff's middle is 510 eV in HSE06, 570 eV in DD-r²SCAN and 570 eV in r²SCAN. DD-r²SCAN is a dielectric-dependent global hybrid on r²SCAN, whose 23.1% of exact exchange is the inverse of r²SCAN's optical permittivity. Each relaxed cell was searched for lower electronic states, with an open shell's net spin held. A strained one starts from the unstrained structure and magnetic order, so another form may come lower under strain. Dipoles come from the stress less the perfect supercell's, averaged over the defect's own symmetry. Charged formation energies have Kumagai and Oba's correction, with r²SCAN's static permittivity and its slope in the strain. Their dipoles take the band edge's own slope, in place of the program's estimated offset.", "known_error": "Against measurements, and as a share of their mean size, HSE06 missed the volumes of 12 dopants in Si, Ge, GaAs and diamond by 20% on average, the pressure shifts of 16 levels in Si, Ge, GaAs and InP by 19%, and the traceless dipoles of 6 defects in Si and diamond by 26%, with every clear sign right. Most of those levels' shifts are largely the band's own. No other host was checked, and so no oxide or nitride.", "definitions": "Strain and stress are positive in tension. The conventional cell's a lies along x and its b in the plane of x and y, and tensors are listed as xx, yy, zz, yz, xz and xy. The elastic dipole is minus the formation energy's slope in the strain, with the atoms' chemical potentials fixed. The relaxation volume is that energy's slope in the pressure, where 1 Å³ is 6.24 meV/GPa. It's the crystal's change of volume at a fixed number of sites. An atom's listed neighbours are only its nearest, and may leave out bonds that are over about a tenth longer. A charged defect's values depend on where its electrons go, and have the Fermi level tied to the valence band's top unless they name the conduction band. Where a strain splits either edge, dipoles and slopes take its mean, while the series takes the highest valence state and the lowest conduction one. Under biaxial strain the crystal is a film on the named plane with a free face, and under uniaxial stress a bar along the named direction with free sides, both by linear elasticity. The values hold only for the printed form and its copies under the host's symmetry. Any form on an unlike site or along an unlike bond (basal instead of along c, or the reverse) wasn't strained, though it can lie close in energy and have slopes of the other sign.", "notes": [], "host_crystal": {"space_group": "P6_3mc", "a_b_c_Å": {"HSE06": [3.249, 3.249, 5.221], "DD-r²SCAN": [3.226, 3.226, 5.176], "r²SCAN": [3.236, 3.236, 5.211]}, "volume_per_atom_Å3": {"HSE06": 11.94, "DD-r²SCAN": 11.66, "r²SCAN": 11.81}, "bulk_modulus_GPa": {"HSE06": 145, "DD-r²SCAN": 158, "r²SCAN": 150}, "elastic_constants_in_HSE06_GPa": {"C11": 213, "C12": 121, "C13": 105, "C33": 219, "C44": 43, "C66": 46}, "band_gap_eV": {"HSE06": 2.52, "DD-r²SCAN": 3.41, "r²SCAN": 1.26}, "gap_under_pressure_meV_per_GPa": {"HSE06": 16.1, "DD-r²SCAN": 15.4, "r²SCAN": 10.3}, "dipole_to_add_per_unit_charge_for_the_conduction_band_in_HSE06_eV": [1.6, 1.6, 3.6, 0.0, 0.0, 0.0]}, "states": [{"charge": 2, "net_spin_μB": 0, "structure_in_HSE06": {"point_group_within_0.1_Å": "3m", "in_words": "One Pb has 4 O at 2.05 to 2.08 Å, and lies on a site of Zn, which in the perfect crystal has 4 neighbours at a mean 1.98 Å.", "nearest_atoms_Å": ["Pb 0.00 0.00 0.00", "O 1.70 0.98 -0.59", "O 0.00 -1.97 -0.59", "O -1.70 0.98 -0.59", "O 0.00 0.00 2.08"]}, "Bader_charges_and_volumes_in_HSE06": "Pb +2.02 e and 16.2 Å³; the perfect host's O -1.31 e and 13.4 Å³; the perfect host's Zn +1.31 e and 10.4 Å³", "elastic_dipole_eV": {"HSE06": [15.3, 15.3, 11.0, 0.0, 0.0, 0.0], "DD-r²SCAN": [16.0, 16.0, 11.5, 0.0, 0.0, 0.0], "r²SCAN": [16.4, 16.4, 12.5, 0.0, 0.0, 0.0]}, "relaxation_volume_Å3": {"HSE06": 15.2, "DD-r²SCAN": 14.6, "r²SCAN": 16.0}, "relaxation_volume_with_the_Fermi_level_at_the_conduction_band_Å3": {"HSE06": 20.4, "DD-r²SCAN": 19.6, "r²SCAN": 19.3}, "slopes_of_the_formation_energy": {"meV_per_%_of_biaxial_strain": {"(0 0 1)": {"HSE06": -200, "DD-r²SCAN": -202, "r²SCAN": -201}}, "meV_per_%_of_strain_under_uniaxial_stress": {"[1 0 0]": {"HSE06": -56, "DD-r²SCAN": -55, "r²SCAN": -53}}}}, {"charge": 1, "net_spin_μB": 1, "structure_in_HSE06": {"point_group_within_0.04_Å": "3m", "in_words": "One Pb has 4 O at 2.17 to 2.19 Å, and lies on a site of Zn, which in the perfect crystal has 4 neighbours at a mean 1.98 Å. The largest moments, in μB, are 0.21 on Pb, 0.16 on O, 0.16 on O and 0.16 on O.", "nearest_atoms_Å": ["Pb 0.00 0.00 0.00", "O 0.00 -2.06 -0.68", "O 1.79 1.03 -0.68", "O -1.79 1.03 -0.68", "O 0.00 0.00 2.19"]}, "Bader_charges_and_volumes_in_HSE06": "Pb +1.65 e and 18.7 Å³", "elastic_dipole_eV": {"HSE06": [13.0, 13.0, 11.7, 0.0, 0.0, 0.0], "DD-r²SCAN": [13.8, 13.8, 12.6, 0.0, 0.0, 0.0], "r²SCAN": [13.9, 13.9, 12.9, 0.0, 0.0, 0.0]}, "relaxation_volume_Å3": {"HSE06": 13.9, "DD-r²SCAN": 13.5, "r²SCAN": 14.4}, "relaxation_volume_with_the_Fermi_level_at_the_conduction_band_Å3": {"HSE06": 16.5, "DD-r²SCAN": 16.0, "r²SCAN": 16.1}, "slopes_of_the_formation_energy": {"meV_per_%_of_biaxial_strain": {"(0 0 1)": {"HSE06": -148, "DD-r²SCAN": -146, "r²SCAN": -147}}, "meV_per_%_of_strain_under_uniaxial_stress": {"[1 0 0]": {"HSE06": -42, "DD-r²SCAN": -40, "r²SCAN": -39}}}}, {"charge": 0, "net_spin_μB": 0, "structure_in_HSE06": {"point_group_within_0.1_Å": "3m", "in_words": "One Pb has 4 O at 2.29 to 2.34 Å, and lies on a site of Zn, which in the perfect crystal has 4 neighbours at a mean 1.98 Å. The host's other largest moves are O by 0.39 Å.", "nearest_atoms_Å": ["Pb 0.00 0.00 0.00", "O 0.00 -2.15 -0.78", "O 1.86 1.08 -0.78", "O -1.86 1.08 -0.78", "O 0.00 0.00 2.34"]}, "Bader_charges_and_volumes_in_HSE06": "Pb +1.38 e and 20.8 Å³", "elastic_dipole_eV": {"HSE06": [12.3, 12.3, 13.1, 0.0, 0.0, 0.0], "DD-r²SCAN": [12.9, 12.9, 13.9, 0.0, 0.0, 0.0], "r²SCAN": [12.6, 12.6, 13.6, 0.0, 0.0, 0.0]}, "relaxation_volume_Å3": {"HSE06": 13.9, "DD-r²SCAN": 13.4, "r²SCAN": 13.8}, "slopes_of_the_formation_energy": {"meV_per_%_of_biaxial_strain": {"(0 0 1)": {"HSE06": -121, "DD-r²SCAN": -116, "r²SCAN": -115}}, "meV_per_%_of_strain_under_uniaxial_stress": {"[1 0 0]": {"HSE06": -34, "DD-r²SCAN": -32, "r²SCAN": -30}}}}], "levels": [{"transition": "(+2/+1)", "above_the_valence_band_eV": {"HSE06": 1.06, "DD-r²SCAN": 1.44, "r²SCAN": 0.06}, "growth_of_its_distance_from_the_valence_band_meV_per_GPa": {"HSE06": -8, "DD-r²SCAN": -7, "r²SCAN": -10}, "growth_of_its_distance_from_the_conduction_band_meV_per_GPa": {"HSE06": 25, "DD-r²SCAN": 22, "r²SCAN": 20}}, {"transition": "(+1/0)", "above_the_valence_band_eV": {"HSE06": 1.46, "DD-r²SCAN": 1.88, "r²SCAN": 0.5}, "growth_of_its_distance_from_the_valence_band_meV_per_GPa": {"HSE06": 0, "DD-r²SCAN": -1, "r²SCAN": -4}, "growth_of_its_distance_from_the_conduction_band_meV_per_GPa": {"HSE06": 16, "DD-r²SCAN": 16, "r²SCAN": 14}}], "agreement_of_the_methods": "Each of the defect's volumes and slopes has 3 methods. Of the 14 that aren't close to zero, they agree on every sign, and their range is a median 6% of the largest size. They agree on the order of the charges' volumes.", "series_in_HSE06": {"hydrostatic_pressure": {"volume_change_%": [-1.5, 0.0, 1.5], "pressure_GPa": [2.25, 0.0, -2.1], "band_gap_eV": [2.559, 2.524, 2.489], "charge_+2": {"change_in_formation_energy_meV": [207, 0, -203], "the_same_at_the_conduction_band_meV": [277, 0, -273], "mean_distance_from_Pb_to_its_4_nearest_O_Å": [2.055, 2.06, 2.065]}, "charge_+1": {"change_in_formation_energy_meV": [191, 0, -184], "the_same_at_the_conduction_band_meV": [226, 0, -219], "mean_distance_from_Pb_to_its_4_nearest_O_Å": [2.17, 2.178, 2.185]}, "charge_0": {"change_in_formation_energy_meV": [191, 0, -186], "mean_distance_from_Pb_to_its_4_nearest_O_Å": [2.294, 2.302, 2.309]}, "(+2/+1)_above_the_valence_band_eV": [1.042, 1.058, 1.076], "(+1/0)_above_the_valence_band_eV": [1.464, 1.464, 1.462]}, "biaxial_strain_on_(0 0 1)": {"strain_%": [-2.0, -1.0, 0.0, 1.0, 2.0], "stress_GPa": [-4.88, -2.39, 0.0, 2.27, 4.43], "volume_change_per_unit_strain": 1.04, "band_gap_eV": [2.508, 2.519, 2.524, 2.523, 2.516], "rise_of_the_valence_top_beyond_its_mean_slope_meV": [2, 1, 0, 1, 3], "charge_+2": {"change_in_formation_energy_meV": [381, 195, 0, -205, -422], "the_same_at_the_conduction_band_meV": [349, 185, 0, -207, -438], "mean_distance_from_Pb_to_its_4_nearest_O_Å": [2.052, 2.056, 2.06, 2.066, 2.073]}, "charge_+1": {"change_in_formation_energy_meV": [280, 144, 0, -151, -308], "the_same_at_the_conduction_band_meV": [263, 139, 0, -152, -316], "mean_distance_from_Pb_to_its_4_nearest_O_Å": [2.166, 2.172, 2.178, 2.184, 2.191]}, "charge_0": {"change_in_formation_energy_meV": [219, 116, 0, -126, -261], "mean_distance_from_Pb_to_its_4_nearest_O_Å": [2.289, 2.295, 2.302, 2.308, 2.318]}, "(+2/+1)_above_the_valence_band_eV": [0.956, 1.006, 1.058, 1.112, 1.172], "(+1/0)_above_the_valence_band_eV": [1.403, 1.435, 1.464, 1.489, 1.51]}, "uniaxial_stress_along_[1 0 0]": {"strain_%": [-1.0, 0.0, 1.0], "stress_GPa": [-1.33, 0.0, 1.3], "volume_change_per_unit_strain": 0.29, "band_gap_eV": [2.506, 2.524, 2.507], "rise_of_the_valence_top_beyond_its_mean_slope_meV": [17, 0, 16], "charge_+2": {"change_in_formation_energy_meV": [89, 0, -26], "the_same_at_the_conduction_band_meV": [53, 0, -60], "mean_distance_from_Pb_to_its_4_nearest_O_Å": [2.059, 2.06, 2.062]}, "charge_+1": {"change_in_formation_energy_meV": [57, 0, -27], "the_same_at_the_conduction_band_meV": [39, 0, -44], "mean_distance_from_Pb_to_its_4_nearest_O_Å": [2.176, 2.178, 2.18]}, "charge_0": {"change_in_formation_energy_meV": [32, 0, -36], "mean_distance_from_Pb_to_its_4_nearest_O_Å": [2.3, 2.302, 2.304]}, "(+2/+1)_above_the_valence_band_eV": [1.026, 1.058, 1.057], "(+1/0)_above_the_valence_band_eV": [1.439, 1.464, 1.455]}}, "run_times": ["HSE06 relaxation and search for lower states of the perfect supercell, in the DFT code (300 atoms): 42 s on one H200.", "HSE06 relaxation and search for lower states, in the DFT code, 3 runs (300 atoms): 50 to 61 s each on one H100.", "HSE06 relaxations and searches for lower states under strain of the perfect supercell, in the DFT code, 3 runs (300 atoms): 83 to 149 s each on one H200.", "HSE06 relaxations and searches for lower states under strain, in the DFT code, 3 runs (300 atoms): 294 to 345 s each on one H100.", "DD-r²SCAN relaxation and search for lower states of the perfect supercell, in the DFT code (300 atoms): 66 s on one H200.", "DD-r²SCAN relaxation and search for lower states, in the DFT code, 3 runs (300 atoms): 75 to 93 s each on one H100.", "r²SCAN relaxation and search for lower states of the perfect supercell, in the DFT code (300 atoms): 86 s on 32 vCPUs (AMD EPYC).", "r²SCAN relaxation and search for lower states, in the DFT code, 3 runs (300 atoms): 156 to 382 s each on 32 vCPUs (AMD EPYC 9755)."]}